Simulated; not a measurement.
{"material": "Fm-3m PbS(100) on I-42m Cu₂CdGeSe₄(001)", "family": "junctions of semiconductors and insulators", "design": {"substrate": "Cu2CdGeSe4", "film": "PbS", "fit": 1}, "method": "One abrupt interface between two stoichiometric slabs in vacuum, at 0 K, with the film strained to the substrate. Indices are on the axes of each space group's standard setting. Each crystal was relaxed beforehand in r²SCAN+rVV10 in VASP. The learned potential PET-MAD ranked its faces and endings, and with D3 chose the arrangement, and but for magnetic metals and some other magnets set the film's thinning and inner displacements and each slab's far face, which DFT holds as they are. r²SCAN+rVV10 in our DFT code (PAW, 480 eV, dipole correction) relaxed up to 6 Å on each side of the interface, and the same atoms of each slab alone, for up to three pairs of endings. The values are those of the pair with the highest work of separation less the cost of its two cuts, which is the potential's less what the bare slabs gain in DFT. Band edges are those of the unstrained bulk crystals in HSE06, plus any spin–orbit shift, lined up by the atoms' potentials in each slab's middle, and followed to the interface along any field there. The spin–orbit shifts of Cu₂CdGeSe₄ and PbS are HSE06's own, on that build. They're how far the whole zone's edges move, against the mean potential, when the coupling is turned on.", "check_against_measurements": {"summary": "The valence offsets were compared with published measurements on 103 pairs, whatever face was measured, and the conduction offsets on 40, many of them derived from measured gaps. They were 0.91 and 0.93 eV off (root mean square). Half of the valence offsets were within 0.38 eV, but 19 missed by over 1 eV, and the worst by 3.9 eV. Sorted afterwards, those with a face that is said to be made neutral by a partly filled plane, or with a warning of a field, did no better than predicting no change, and those with a gap of over 6 eV were about 1.2 eV off. The work and the dipole are unchecked. About a fifth of the library was added after this comparison: most of its magnets, ordered alloys and semimetals, every crystal of over 24 atoms, and those with Pr, Nd or a noble gas.", "properties": {"valence offset": {"bar": "missed, with a mean error in a change of 0.92 eV, against a bar of 0.35 and 1.76 for predicting no change", "least_change_taken_as_resolved": "0.95 eV"}, "conduction offset": {"bar": "missed, with a mean error in a change of 0.70 eV, against a bar of 0.35 and 1.42 for predicting no change", "least_change_taken_as_resolved": "0.95 eV"}}}, "known_limit": "Our DFT code often warns that a k-mesh, which is shifted off Γ, lacks the crystal's symmetry. For 107 bulk crystals with that warning, the HSE06 gaps were within 0.1 eV of VASP's. Its effect on the slabs is untested.", "warnings": ["Nothing tests how far the two crystals would react in time, or whether this interface could be grown. Other faces, endings or oxygen contents can give very different values."], "caution": "Some of these results are doubtful; see the notes after them.", "substrate": {"formula": "Cu2CdGeSe4", "space_group": "I-42m", "lattice_lengths_A": [5.754, 5.754, 11.037], "face": "(001)", "cells_in_the_ending": 1, "outer_planes_before_relaxing": "Cu, Se₂ at 1.3 Å, CdGe at 2.8 Å (the cut goes through a plane of Cu₂, and leaves it partly filled, with Cu)", "on_the_relaxed_bare_face": "each element's outermost atom lies at a depth of 0.0 Å for Cu, 0.1 Å for Se, 1.5 Å for Cd and 1.6 Å for Ge", "hse06_gap_eV": 0.81, "r2scan_rvv10_gap_without_spin_orbit_coupling_eV": 0.17, "spin_orbit_coupling_included": true, "bare_ionisation_energy_eV": 5.28, "bare_electron_affinity_eV": 4.47}, "film": {"formula": "PbS", "space_group": "Fm-3m", "lattice_lengths_A": [5.944, 5.944, 5.944], "face": "(100)", "cells_in_the_ending": 1, "outer_planes_before_relaxing": "PbS, PbS at 3.0 Å", "on_the_relaxed_bare_face": "each element's outermost atom lies at a depth of 0.0 Å for Pb and 0.1 Å for S", "note": "The lattice lengths are the unstrained crystal's, and the bare levels the strained film's.", "hse06_gap_eV": 0.3, "r2scan_rvv10_gap_without_spin_orbit_coupling_eV": 0.59, "spin_orbit_coupling_included": true, "bare_ionisation_energy_eV": 4.21, "bare_electron_affinity_eV": 3.91}, "fit": "2 cells of PbS(100) on 1 of Cu₂CdGeSe₄(001), with [010] along [100], in 33.1 Å² and 64 atoms; the film is strained by −3.2% and −3.2% in the plane and +1.0% along its normal", "values": {"valence_offset_eV": 0.14, "conduction_offset_eV": -0.36, "work_of_separation_J_per_m2": 0.57, "shortest_distance_across_A": 2.29, "interface_dipole_eV": -0.93, "alignment": "between types I and II, as the two valence edges are nearly level"}, "standard_errors": {}, "definitions": {"valence_offset_eV": "The film's valence edge less the substrate's.", "conduction_offset_eV": "The film's conduction edge less the substrate's.", "work_of_separation_J_per_m2": "The energy to part the interface into two relaxed slabs, with the film still strained.", "shortest_distance_across_A": "The shortest distance between an atom of the substrate and one of the film.", "interface_dipole_eV": "How far joining raises the film's levels against the substrate's, from where a common vacuum level puts them."}, "search": ["the learned potential PET-MAD, with D3's dispersion, relaxed 32 placings, and has a work of separation of 0.55 J/m² for this one", "Cu₂CdGeSe₄ ends, before relaxing and in one cell of its face, in Cu, Se₂ at 1.3 Å, CdGe at 2.8 Å (the cut goes through a plane of Cu₂, and leaves it partly filled, with Cu)", "PbS ends, before relaxing and in one cell of its face, in PbS, PbS at 3.0 Å"], "other_endings": [], "bonding": "shortest distance across 2.29 Å (S–Cu, the film's atom first); contacts within 1.17 times their covalent radii and 0.7 Å of both atoms' shortest: S–Cu 3.0 per nm² at 2.29 Å", "structure": {"cell_A": [[5.754, 0.0, 0.0], [0.0, 5.754, 0.0], [0.0, 0.0, 57.6]], "symbols": "Cu Se Se Cd Ge Se Se Cu Cu Se Se Cd Ge Se Se Cu Cu Se Se Cd Ge Se Se Cu Cu Se Se Cd Ge Se Se Cu Pb S Pb S Pb S Pb S Pb S Pb S Pb S Pb S Pb S Pb S Pb S Pb S Pb S Pb S Pb S Pb S", "substrate_atoms": 32, "positions_from_the_learned_potential_A": [[2.88, 0.01, 6.95], [1.17, 4.33, 7.01], [4.6, 1.44, 7.01], [2.87, 2.88, 8.46], [5.75, 5.75, 8.53], [4.41, 4.42, 10.02], [1.34, 1.33, 10.02], [5.75, 2.88, 11.27], [2.88, 5.75, 11.27], [4.2, 1.55, 12.53], [1.55, 4.2, 12.53], [0.0, 0.0, 14.03], [2.88, 2.88, 14.03], [1.55, 1.55, 15.53], [4.2, 4.2, 15.53], [2.88, 0.0, 16.79], [0.0, 2.88, 16.79], [1.33, 4.43, 18.05], [4.43, 1.33, 18.05], [2.88, 2.88, 19.55], [0.0, 0.0, 19.55], [4.43, 4.43, 21.05], [1.33, 1.33, 21.05], [0.0, 2.88, 22.3], [2.88, 0.0, 22.32], [4.22, 1.55, 23.56], [1.53, 4.21, 23.57], [0.0, 0.0, 25.1], [2.88, 2.87, 25.03], [1.67, 1.49, 26.55], [4.09, 4.27, 26.55], [0.0, 2.88, 27.39], [0.0, 2.86, 50.65], [0.01, 5.73, 50.55], [0.01, 5.74, 47.75], [0.01, 2.86, 47.82], [0.0, 2.86, 44.63], [0.0, 5.74, 44.63], [0.0, 5.74, 41.63], [0.0, 2.86, 41.63], [0.0, 2.86, 38.63], [0.0, 5.74, 38.63], [0.0, 5.74, 35.63], [0.0, 2.86, 35.63], [0.01, 2.86, 32.59], [0.01, 5.74, 32.44], [0.01, 5.74, 29.58], [0.0, 2.87, 29.71], [2.88, 5.73, 50.65], [2.88, 2.86, 50.55], [2.88, 2.86, 47.75], [2.89, 5.74, 47.82], [2.88, 5.74, 44.63], [2.88, 2.86, 44.63], [2.88, 2.86, 41.63], [2.88, 5.74, 41.63], [2.88, 5.74, 38.63], [2.88, 2.86, 38.63], [2.88, 2.86, 35.63], [2.88, 5.74, 35.63], [2.89, 5.73, 32.52], [2.89, 2.86, 32.48], [2.88, 2.86, 29.5], [2.89, 5.74, 29.79]], "relaxed_positions_A": [[2.88, 0.01, 6.95], [1.17, 4.33, 7.01], [4.6, 1.44, 7.01], [2.87, 2.88, 8.46], [5.75, 5.75, 8.53], [4.41, 4.42, 10.02], [1.34, 1.33, 10.02], [5.75, 2.88, 11.27], [2.88, 5.75, 11.27], [4.2, 1.55, 12.53], [1.55, 4.2, 12.53], [0.0, 0.0, 14.03], [2.88, 2.88, 14.03], [1.55, 1.55, 15.53], [4.2, 4.2, 15.53], [2.88, 0.0, 16.79], [0.0, 2.88, 16.79], [1.33, 4.43, 18.05], [4.43, 1.33, 18.05], [2.88, 2.88, 19.55], [0.0, 0.0, 19.55], [4.43, 4.43, 21.05], [1.33, 1.33, 21.05], [0.0, 2.88, 22.3], [2.88, 0.0, 22.31], [4.22, 1.54, 23.55], [1.54, 4.21, 23.55], [0.0, -0.0, 25.1], [2.88, 2.88, 25.02], [1.67, 1.48, 26.54], [4.08, 4.27, 26.54], [0.0, 2.87, 27.41], [0.01, 2.86, 50.63], [0.01, 5.73, 50.53], [0.01, 5.74, 47.73], [0.01, 2.86, 47.81], [0.01, 2.86, 44.62], [0.01, 5.74, 44.62], [0.01, 5.74, 41.62], [0.01, 2.86, 41.62], [0.01, 2.86, 38.62], [0.01, 5.74, 38.62], [0.01, 5.74, 35.61], [0.01, 2.86, 35.61], [0.01, 2.86, 32.62], [0.01, 5.74, 32.45], [0.01, 5.74, 29.61], [0.01, 2.86, 29.7], [2.88, 5.73, 50.63], [2.89, 2.86, 50.53], [2.89, 2.86, 47.73], [2.89, 5.74, 47.81], [2.88, 5.74, 44.62], [2.88, 2.86, 44.62], [2.88, 2.86, 41.62], [2.88, 5.74, 41.62], [2.88, 5.74, 38.62], [2.88, 2.86, 38.62], [2.88, 2.86, 35.61], [2.88, 5.74, 35.61], [2.89, 5.74, 32.55], [2.89, 2.86, 32.48], [2.88, 2.86, 29.55], [2.88, 5.74, 29.79]], "largest_force_eV_per_A": 0.07}, "notes_on_the_results": {"warnings": ["Cu₂CdGeSe₄'s bare levels, and so the dipole, are those of its partly filled plane, and may be far from a real surface's. So may the line-up, where the crystals hardly bond.", "Spin–orbit coupling may close or invert PbS's gap, so its edges may be out by a few tenths of an eV.", "The comparison with measurements had no search of the whole zone, and took every spin–orbit shift from r²SCAN, so it doesn't test how the edges of Cu₂CdGeSe₄ and PbS are found here."]}, "run_times": ["structure search with the learned potential PET-MAD and D3 (64 atoms): 100 s on 16 vCPUs (AMD EPYC).", "r²SCAN+rVV10 potentials and edges of a bulk crystal in our DFT code, 2 runs (2 to 8 atoms): 5 to 15 s each on 16 vCPUs (AMD EPYC).", "HSE06 band edges of a bulk crystal in our DFT code, 2 runs (2 to 8 atoms): 8 to 19 s each on 16 vCPUs (AMD EPYC).", "r²SCAN+rVV10 relaxation of a slab in our DFT code, 3 runs (32 to 64 atoms): 28 to 147 s each on 16 vCPUs (AMD EPYC, Intel Xeon).", "r²SCAN+rVV10 single point of a slab in our DFT code, 3 runs (32 to 64 atoms): 26 to 139 s each on 16 vCPUs (Intel Xeon).", "HSE06 band edges of Cu₂CdGeSe₄, at listed points and over the zone, in our DFT code (8 atoms): 17 s on 16 vCPUs (AMD EPYC).", "HSE06 band edges of Cu₂CdGeSe₄ over the zone, without and with spin–orbit coupling, each started from r²SCAN, in our DFT code (8 atoms): 133 s on 16 vCPUs (Intel Xeon).", "HSE06 band edges of PbS, at listed points and over the zone, in our DFT code (2 atoms): 9 s on 16 vCPUs (AMD EPYC).", "HSE06 band edges of PbS over the zone, without and with spin–orbit coupling, each started from r²SCAN, in our DFT code (2 atoms): 54 s on 16 vCPUs (Intel Xeon)."]}